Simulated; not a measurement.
{"material": "Fd-3m LiZn(100) on F-43m InSb(100)", "family": "metals on semiconductors and insulators", "design": {"substrate": "InSb", "film": "LiZn", "fit": 1}, "method": "One abrupt interface between two stoichiometric slabs in vacuum, at 0 K, with the film strained to the substrate. Indices are on the axes of each space group's standard setting. Each crystal was relaxed beforehand in r²SCAN+rVV10 in VASP. The learned potential PET-MAD ranked its faces and endings, and with D3 chose the arrangement, and but for magnetic metals and some other magnets set the film's thinning and inner displacements and each slab's far face, which DFT holds as they are. r²SCAN+rVV10 in our DFT code (PAW, 480 eV, dipole correction) relaxed up to 6 Å on each side of the interface, and the same atoms of each slab alone, for up to three pairs of endings. The values are those of the pair with the highest work of separation less the cost of its two cuts, which is the potential's less what the bare slabs gain in DFT. Band edges are those of the unstrained bulk crystals in HSE06, plus any spin–orbit shift from r²SCAN in VASP, lined up by the atoms' potentials in each slab's middle, and followed to the interface along any field there.", "check_against_measurements": {"summary": "The barriers were compared with published measurements on 249 pairs, whatever face was measured and with a pair's two barriers related by its measured gap, and were 0.45 eV off for electrons and 0.53 for holes (root mean square), with the largest misses on wide gaps. Their differences between two substrates under one metal beat predicting none, though for electrons only narrowly without the gaps of over 5 eV, but those between two metals on one substrate didn't: they were 0.44 eV off against 0.38, though 70% of those measured at 0.2 eV or more had the right sign. The works were compared with those of 62 pairs, mostly from liquid drops on ceramics or glass and then raised by 28% (the median by which the solid metals' calculated surface energies exceed their liquids' measured surface tensions), and were 0.76 J/m² too high on average, most of all on nitrides, SiC and diamond, and their differences were worse than predicting none (1.04 against 0.54 J/m²). The dipole is unchecked. Where two metals' barriers were calculated to differ by 0.65 eV or more, the measured difference was typically a third of that, so a ranking of metals is the calculation's, and may not hold in real contacts. The 25 electron barriers that were calculated at 0.6 eV or less, with 1.5 eV or more for holes, were 0.5 eV too low on average. About a fifth of the library was added after this comparison: most of its magnets, ordered alloys and semimetals, every crystal of over 24 atoms, and those with Pr, Nd or a noble gas. Eleven electron barriers with those metals, seven of them Cr's, were then 0.77 eV off, or 0.43 without Cr on BN, which was 2.2 eV too low. Three more were stopped unfinished.", "properties": {"electron barrier": {"bar": "missed, with an error in a change of substrate of 0.63 eV, against a bar of 0.40 and 1.31 for predicting no change", "least_change_taken_as_resolved": "0.65 eV"}, "hole barrier": {"bar": "missed, with an error in a change of substrate of 0.80 eV, against a bar of 0.40 and 1.71 for predicting no change", "least_change_taken_as_resolved": "0.8 eV"}}, "failed": {"a barrier's change between two metals on one substrate": "an error of 0.44 eV, against a bar of 0.40 and 0.38 for predicting no change", "work of separation": "an error in a change of 1.04 J/m², against a bar of 0.45 and 0.54 for predicting no change"}}, "known_limit": "Against measurements of liquid metals on crystals with a gap, this method's works of separation did worse than predicting no change. They are those of ideal, clean faces, and can be many times the measured ones, above all on diamond, SiC and nitrides. Our DFT code often warns that a k-mesh, which is shifted off Γ, lacks the crystal's symmetry. For 107 bulk crystals with that warning, the HSE06 gaps were within 0.1 eV of VASP's. Its effect on the slabs is untested.", "warnings": ["Nothing tests how far the two crystals would react in time, or whether this interface could be grown. Other faces, endings or oxygen contents can give very different values."], "caution": "Some of these results are doubtful; see the notes after them.", "substrate": {"formula": "InSb", "space_group": "F-43m", "lattice_lengths_A": [6.528, 6.528, 6.528], "face": "(100)", "cells_in_the_ending": 2, "outer_planes_before_relaxing": "Sb, In₂ at 1.6 Å", "on_the_relaxed_bare_face": "each element's outermost atom lies at a depth of 0.0 Å for Sb and 0.8 Å for In", "hse06_gap_eV": 0.09, "r2scan_rvv10_gap_without_spin_orbit_coupling_eV": 0.09, "spin_orbit_coupling_included": true, "bare_ionisation_energy_eV": 4.38, "bare_electron_affinity_eV": 4.29}, "film": {"formula": "LiZn", "space_group": "Fd-3m", "lattice_lengths_A": [6.076, 6.076, 6.076], "face": "(100)", "cells_in_the_ending": 1, "outer_planes_before_relaxing": "LiZn, LiZn at 1.5 Å", "on_the_relaxed_bare_face": "each element's outermost atom lies at a depth of 0.0 Å for Li and 0.5 Å for Zn", "note": "The lattice lengths are the unstrained crystal's, and the bare levels the strained film's.", "bare_work_function_eV": 3.34}, "fit": "5 cells of LiZn(100) on 4 of InSb(100), with [031] along [01-1], in 85.2 Å² and 136 atoms; the film is strained by −3.9% and −3.9% in the plane and +6.6% along its normal", "values": {"electron_barrier_eV": -0.04, "hole_barrier_eV": 0.13, "work_of_separation_J_per_m2": 1.57, "shortest_distance_across_A": 2.63, "interface_dipole_eV": -0.91}, "standard_errors": {}, "definitions": {"electron_barrier_eV": "The substrate's conduction edge less the Fermi level.", "hole_barrier_eV": "The Fermi level less the substrate's valence edge.", "work_of_separation_J_per_m2": "The energy to part the interface into two relaxed slabs, with the film still strained.", "shortest_distance_across_A": "The shortest distance between an atom of the substrate and one of the film.", "interface_dipole_eV": "How far joining raises the film's levels against the substrate's, from where a common vacuum level puts them."}, "search": ["the learned potential PET-MAD, with D3's dispersion, relaxed 32 placings of 2 pairs of endings, and has a work of separation of 1.63 J/m² for this one", "InSb(100) is made neutral by a partly filled outer plane, and ends, before relaxing and in 2 cells of its face, in Sb, In₂ at 1.6 Å", "LiZn ends, before relaxing and in one cell of its face, in LiZn, LiZn at 1.5 Å"], "other_endings": ["in the same DFT with InSb ending in In, Sb₂ at 1.6 Å, which ranks 0.29 J/m² behind: electron barrier −0.21 eV, hole barrier 0.30 eV, dipole −0.74 eV and work of separation 1.07 J/m², with a bare ionisation energy of 4.38 eV for InSb and Zn–In nearest across (its joined cell's furthest atom, of In, moved 1.51 Å; less sure, for charge in r²SCAN's own bands, a negative barrier, a rearranged joined cell and a rearranged bare slab)"], "bonding": "shortest distance across 2.63 Å (Zn–Sb, the film's atom first); contacts within 1.17 times their covalent radii and 0.7 Å of both atoms' shortest: Zn–Sb 5.9 per nm² at 2.63–2.86 Å, Li–Sb 8.2 per nm² at 2.65–2.92 Å, Li–In 10.6 per nm² at 2.71–3.06 Å, Zn–In 4.7 per nm² at 2.74–3.03 Å", "structure": {"cell_A": [[0.0, 9.231, 0.0], [-9.231, 0.0, 0.0], [0.0, 0.0, 50.4]], "symbols": "Sb In In Sb Sb In In Sb Sb In In Sb Sb In In Sb Sb In In Sb Sb In In Sb Sb In In Sb Sb In In Sb Sb In In Sb Sb In In Sb Sb In In Sb Sb In In Sb Sb In In Sb Sb In In Sb Li Zn Li Zn Li Zn Li Zn Li Zn Li Zn Li Zn Li Zn Li Zn Li Zn Li Zn Li Zn Li Zn Li Zn Li Zn Li Zn Li Zn Li Zn Li Zn Li Zn Li Zn Li Zn Li Zn Li Zn Li Zn Li Zn Li Zn Li Zn Li Zn Li Zn Li Zn Li Zn Li Zn Li Zn Li Zn Li Zn Li Zn Li Zn Li Zn Li Zn", "substrate_atoms": 56, "positions_from_the_learned_potential_A": [[-9.23, 2.3, 7.51], [-9.23, 0.55, 9.62], [-9.23, 4.05, 9.62], [-6.92, 4.62, 11.15], [-2.3, 4.62, 11.15], [-2.29, 6.93, 12.81], [-2.33, 2.31, 12.81], [-9.23, 2.31, 14.43], [-9.23, 6.92, 14.43], [-0.0, 0.0, 16.06], [0.0, 4.62, 16.06], [-6.92, 4.62, 17.69], [-2.31, 4.62, 17.69], [-6.92, 2.31, 19.33], [-2.31, 2.31, 19.33], [-0.0, 2.31, 20.96], [0.0, 6.92, 20.96], [-0.0, 0.0, 22.59], [0.0, 4.62, 22.59], [-6.92, 4.62, 24.22], [-2.31, 4.62, 24.22], [-6.96, 2.27, 25.87], [-6.9, 6.96, 25.86], [-0.11, 1.98, 27.46], [-9.18, 6.49, 27.48], [-0.42, 8.73, 29.07], [-8.63, 4.17, 29.22], [-2.25, 4.59, 30.38], [-4.61, 6.92, 7.51], [-4.61, 5.17, 9.62], [-4.61, 8.66, 9.62], [-2.3, 0.0, 11.15], [-6.92, 0.0, 11.15], [-6.9, 2.31, 12.81], [-6.94, 6.93, 12.81], [-4.62, 6.92, 14.43], [-4.62, 2.31, 14.43], [-4.62, 4.62, 16.06], [-4.62, 0.0, 16.06], [-2.31, 0.0, 17.69], [-6.92, 0.0, 17.69], [-2.31, 6.92, 19.33], [-6.92, 6.92, 19.33], [-4.62, 6.92, 20.96], [-4.62, 2.31, 20.96], [-4.62, 4.62, 22.59], [-4.62, 0.0, 22.59], [-2.31, 0.0, 24.22], [-6.92, 0.0, 24.22], [-2.26, 6.89, 25.85], [-2.34, 2.34, 25.81], [-4.54, 7.33, 27.46], [-4.62, 2.53, 27.48], [-4.98, 5.02, 28.95], [-4.05, 0.34, 29.31], [-6.97, 0.32, 29.98], [-4.36, 8.87, 42.89], [-3.43, 2.41, 42.42], [-2.5, 0.57, 40.92], [-5.28, 1.49, 40.99], [-3.43, 2.41, 39.32], [-4.35, 8.87, 39.38], [-5.28, 1.49, 37.79], [-2.51, 0.56, 37.79], [-4.35, 8.9, 36.23], [-3.42, 2.42, 36.28], [-2.54, 0.68, 34.59], [-5.15, 1.53, 34.58], [-3.34, 2.39, 32.4], [-4.19, 8.72, 32.96], [-5.76, 2.7, 30.18], [-2.2, 9.2, 31.32], [-0.66, 1.49, 42.89], [-8.97, 4.26, 42.42], [-8.04, 2.41, 40.92], [-1.59, 3.34, 40.99], [-8.97, 4.26, 39.32], [-0.66, 1.49, 39.38], [-1.58, 3.33, 37.79], [-8.04, 2.41, 37.79], [-0.65, 1.48, 36.18], [-9.0, 4.2, 36.26], [-8.11, 2.45, 34.43], [-1.64, 3.31, 34.59], [-0.16, 4.28, 32.55], [-0.78, 1.56, 32.93], [-1.24, 2.08, 30.11], [-8.02, 2.4, 31.51], [-2.51, 5.18, 42.89], [-1.59, 7.95, 42.42], [-0.66, 6.1, 40.92], [-3.43, 7.03, 40.99], [-1.58, 7.95, 39.32], [-2.51, 5.18, 39.38], [-3.43, 7.03, 37.79], [-0.66, 6.1, 37.79], [-2.51, 5.13, 36.24], [-1.54, 8.0, 36.19], [-0.69, 5.98, 34.71], [-3.42, 7.03, 34.8], [-1.57, 7.94, 33.37], [-2.62, 5.31, 33.07], [-3.61, 7.02, 30.75], [-0.81, 6.67, 31.38], [-8.05, 7.03, 42.89], [-7.13, 0.56, 42.42], [-6.2, 7.95, 40.92], [-8.97, 8.88, 40.99], [-7.12, 0.56, 39.32], [-8.04, 7.03, 39.38], [-8.97, 8.87, 37.79], [-6.2, 7.95, 37.79], [-8.05, 7.04, 36.16], [-7.11, 0.63, 36.21], [-6.2, 8.07, 34.61], [-8.84, 8.98, 34.55], [-6.74, 0.69, 32.83], [-8.13, 6.91, 33.12], [-8.86, 8.92, 31.72], [-6.2, 7.71, 31.68], [-6.2, 3.34, 42.89], [-5.28, 6.1, 42.42], [-4.35, 4.26, 40.92], [-7.12, 5.18, 40.99], [-5.28, 6.1, 39.32], [-6.2, 3.34, 39.38], [-7.12, 5.18, 37.79], [-4.35, 4.26, 37.79], [-6.21, 3.31, 36.17], [-5.32, 6.09, 36.2], [-4.33, 4.16, 34.59], [-7.26, 5.07, 34.62], [-5.34, 6.16, 33.37], [-6.17, 3.33, 33.03], [-7.1, 5.2, 31.25], [-4.64, 4.64, 31.63]], "relaxed_positions_A": [[-9.23, 2.3, 7.51], [-9.23, 0.55, 9.62], [-9.23, 4.05, 9.62], [-6.92, 4.62, 11.15], [-2.3, 4.62, 11.15], [-2.29, 6.93, 12.81], [-2.33, 2.31, 12.81], [-9.23, 2.31, 14.43], [-9.23, 6.92, 14.43], [0.0, 0.0, 16.06], [0.0, 4.62, 16.06], [-6.92, 4.62, 17.69], [-2.31, 4.62, 17.69], [-6.92, 2.31, 19.33], [-2.31, 2.31, 19.33], [0.0, 2.31, 20.96], [0.0, 6.92, 20.96], [0.0, 0.0, 22.59], [0.0, 4.62, 22.59], [-6.92, 4.62, 24.22], [-2.31, 4.62, 24.22], [-6.93, 2.28, 25.88], [-6.91, 6.96, 25.86], [-0.08, 2.03, 27.45], [-9.19, 6.54, 27.46], [-0.44, 8.8, 29.06], [-8.58, 4.24, 29.19], [-2.3, 4.63, 30.33], [-4.61, 6.92, 7.51], [-4.61, 5.17, 9.62], [-4.61, 8.66, 9.62], [-2.3, 0.0, 11.15], [-6.92, 0.0, 11.15], [-6.9, 2.31, 12.81], [-6.94, 6.93, 12.81], [-4.62, 6.92, 14.43], [-4.62, 2.31, 14.43], [-4.62, 4.62, 16.06], [-4.62, 0.0, 16.06], [-2.31, 0.0, 17.69], [-6.92, 0.0, 17.69], [-2.31, 6.92, 19.33], [-6.92, 6.92, 19.33], [-4.62, 6.92, 20.96], [-4.62, 2.31, 20.96], [-4.62, 4.62, 22.59], [-4.62, 0.0, 22.59], [-2.31, 0.0, 24.22], [-6.92, 0.0, 24.22], [-2.26, 6.89, 25.85], [-2.32, 2.35, 25.82], [-4.54, 7.37, 27.42], [-4.61, 2.6, 27.47], [-5.11, 5.1, 28.96], [-4.02, 0.36, 29.28], [-6.94, 0.3, 29.97], [-4.36, 8.84, 43.07], [-3.43, 2.38, 42.6], [-2.5, 0.53, 41.1], [-5.28, 1.46, 41.17], [-3.43, 2.38, 39.5], [-4.35, 8.84, 39.55], [-5.28, 1.45, 37.97], [-2.51, 0.53, 37.97], [-4.35, 8.87, 36.35], [-3.42, 2.38, 36.44], [-2.57, 0.68, 34.69], [-5.18, 1.52, 34.68], [-3.35, 2.39, 32.44], [-4.16, 8.64, 33.0], [-5.78, 2.7, 30.14], [-2.19, 9.18, 31.29], [-0.66, 1.46, 43.07], [-8.97, 4.22, 42.6], [-8.04, 2.38, 41.1], [-1.59, 3.3, 41.17], [-8.97, 4.22, 39.5], [-0.66, 1.46, 39.55], [-1.58, 3.3, 37.97], [-8.04, 2.38, 37.97], [-0.65, 1.46, 36.31], [-9.0, 4.16, 36.41], [-8.09, 2.39, 34.54], [-1.65, 3.28, 34.67], [-0.16, 4.23, 32.58], [-0.78, 1.52, 32.97], [-1.28, 2.13, 30.11], [-8.01, 2.36, 31.49], [-2.51, 5.15, 43.07], [-1.59, 7.91, 42.6], [-0.66, 6.07, 41.1], [-3.43, 6.99, 41.17], [-1.58, 7.92, 39.5], [-2.51, 5.15, 39.55], [-3.43, 6.99, 37.97], [-0.66, 6.07, 37.97], [-2.51, 5.1, 36.41], [-1.55, 7.95, 36.33], [-0.71, 5.92, 34.79], [-3.41, 6.97, 34.86], [-1.56, 7.95, 33.41], [-2.6, 5.24, 33.11], [-3.63, 7.0, 30.79], [-0.86, 6.64, 31.42], [-8.05, 6.99, 43.07], [-7.13, 0.53, 42.6], [-6.2, 7.92, 41.1], [-8.97, 8.84, 41.17], [-7.12, 0.53, 39.5], [-8.04, 6.99, 39.55], [-8.97, 8.84, 37.97], [-6.2, 7.92, 37.97], [-8.05, 7.01, 36.27], [-7.11, 0.57, 36.38], [-6.2, 8.07, 34.69], [-8.82, 8.96, 34.63], [-6.65, 0.68, 32.8], [-8.14, 6.86, 33.18], [-8.82, 8.87, 31.72], [-6.2, 7.68, 31.68], [-6.2, 3.3, 43.07], [-5.28, 6.07, 42.6], [-4.35, 4.22, 41.1], [-7.12, 5.15, 41.17], [-5.28, 6.07, 39.5], [-6.2, 3.3, 39.55], [-7.12, 5.15, 37.97], [-4.35, 4.22, 37.97], [-6.22, 3.29, 36.32], [-5.31, 6.06, 36.33], [-4.31, 4.14, 34.72], [-7.27, 5.04, 34.72], [-5.37, 6.12, 33.41], [-6.17, 3.32, 33.07], [-7.1, 5.17, 31.26], [-4.65, 4.6, 31.63]], "largest_force_eV_per_A": 0.02}, "notes_on_the_results": {"warnings": ["The slab of InSb carries a field, by which its levels are put 0.23 eV higher at the interface than in its middle. The values are less sure for that.", "InSb's bare levels, and so the dipole, are those of its partly filled plane, and may be far from a real surface's. So may the line-up, where the crystals hardly bond.", "r²SCAN inverts InSb's bands, at least with spin–orbit coupling, so its shifts are those of its p and s levels at Γ, which were told apart once beforehand. Its edges are less sure for that.", "A negative barrier's size isn't reliable, since the edges were corrected after the charge had settled, and the k-mesh misses the band's extremum. It means that there is little or no barrier, and that the other is about the gap.", "The joined cell has rearranged, moving an atom of Li in LiZn by 2.0 Å, and another search could end elsewhere.", "The crystals have begun to react or mix, and the values include that. These atoms have lost at least half of their shortest bonds to their own crystal, and are bonded to the other: 1 Li of LiZn (from Zn to Sb).", "Alone, the slab of InSb has rearranged, moving an atom of In by 2.2 Å. Its bare levels are that slab's, and the work is measured against it."]}, "run_times": ["structure search with the learned potential PET-MAD and D3 (136 atoms): 262 s on 16 vCPUs (AMD EPYC).", "r²SCAN+rVV10 potentials and edges of a bulk crystal in our DFT code (2 atoms): 5 s on 16 vCPUs (AMD EPYC).", "HSE06 band edges of a bulk crystal in our DFT code (2 atoms): 6 s on 16 vCPUs (AMD EPYC).", "r²SCAN+rVV10 relaxation of a slab in our DFT code, 5 runs (56 to 136 atoms): 77 to 380 s each on 16 vCPUs (AMD EPYC).", "r²SCAN+rVV10 single point of a slab in our DFT code, 5 runs (56 to 136 atoms): 71 to 418 s each on 16 vCPUs (AMD EPYC, Intel Xeon)."]}